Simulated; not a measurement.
{"property": "segregation of a dopant, solute or vacancy to a planar fault", "host": "GaN", "host_structure": "wurtzite", "fault": "prismatic stacking fault on (1 1 -2 0), with a shift of 1/2[1 -1 0 1]", "guest": "Ge on a site of N, at a charge of −1", "series": ["Guests on sites of N at the prismatic stacking fault on (1 1 -2 0), with a shift of 1/2[1 -1 0 1] in wurtzite GaN"], "definition": "A segregation energy is that of the cell with the guest at a site, less that with it at the reference, 12.0 Å from the fault's middle. A negative one means that the fault binds the guest. The cell has a uniform background of opposite charge, and no free carriers. The record is for this charge alone, which needn't be the stable one.", "method": "r²SCAN, with plane waves and PAW, in a fixed periodic cell of 240 sites, in which the faults lie 24 Å apart and the guest 10.4 Å from its images. The learned potential PET-MAD, which knows no charge, relaxed 24 starts, with the guest or its neighbours pushed off each site. r²SCAN relaxed every atom, from each ideal site and from a form off it, shaken and without symmetry. The plane waves faded out smoothly about a cutoff of 510 eV, with Gaussian smearing of 0.01 eV, and energies are taken to zero width. The k-mesh was 2×2×1, shifted off Γ. The DFT code's search for lower electronic states ran on each final structure, and included magnetic ones. HSE06 and PBEsol repeated the main sites as single points on r²SCAN's structures, at 480 and 480 eV. The structures were scaled by 1.000 for PBEsol, which brings the pure host to that functional's own volume. There is no spin–orbit coupling, and no vibration or temperature. Neighbours are listed out to 2.37 Å, or to 1.22 times the nearest one's distance if that is more.", "known_errors": "No segregation energy has been checked against a measurement. Wider or longer cells moved ten guests' energies by 0.003 eV (3%) on average, and at most by 0.019. A search with about three times the starts, and harder shakes, changed one of 32 cases drawn at random by over 0.01 eV: an interstitial H, by 0.08. None of those guests had a lone pair.", "segregation_energy_on_the_site_nearest_the_fault's_middle_eV": {"r2SCAN": -0.63, "HSE06": -0.628, "PBEsol": -0.676}, "agreement": "The methods agree on the sign. They span 0.048, or 7% of their mean size.", "sites": [{"height_ang": -0.92, "segregation_energy_eV": {"r2SCAN": -0.63, "HSE06": -0.628, "PBEsol": -0.676}, "r2SCAN": {"without_the_guest": {"neighbours_ang": "1 Ga at 1.902, 1 Ga at 1.942, 1 Ga at 1.960, 1 Ga at 2.017", "bader_charge_e": -1.67}, "neighbours_ang": "2 Ga at 2.233, 1 Ga at 2.277, 1 Ga at 2.532", "move_off_the_site_ang": 0.73, "bader_charge_e": -0.84, "gap_on_a_mesh_that_misses_the_band_edges_eV": 1.82}}, {"height_ang": -2.49, "segregation_energy_eV": {"r2SCAN": 0.094, "HSE06": 0.116, "PBEsol": 0.107}, "r2SCAN": {"without_the_guest": {"neighbours_ang": "1 Ga at 1.914, 1 Ga at 1.936, 2 Ga at 1.947", "bader_charge_e": -1.66}, "neighbours_ang": "1 Ga at 2.190, 2 Ga at 2.209, 1 Ga at 2.221", "move_off_the_site_ang": 0.06, "bader_charge_e": -0.76, "gap_on_a_mesh_that_misses_the_band_edges_eV": 1.85}}, {"height_ang": -4.07, "segregation_energy_eV": {"r2SCAN": 0.028}, "r2SCAN": {"without_the_guest": {"neighbours_ang": "2 Ga at 1.944, 2 Ga at 1.953", "bader_charge_e": -1.67}, "neighbours_ang": "2 Ga at 2.215, 2 Ga at 2.222", "move_off_the_site_ang": 0.04, "bader_charge_e": -0.82, "gap_on_a_mesh_that_misses_the_band_edges_eV": 1.92}}, {"height_ang": -5.66, "segregation_energy_eV": {"r2SCAN": -0.019}, "r2SCAN": {"without_the_guest": {"neighbours_ang": "3 Ga at 1.946, 1 Ga at 1.954", "bader_charge_e": -1.67}, "neighbours_ang": "3 Ga at 2.216, 1 Ga at 2.223", "move_off_the_site_ang": 0.04, "bader_charge_e": -0.81, "gap_on_a_mesh_that_misses_the_band_edges_eV": 1.93}}, {"height_ang": -10.44, "segregation_energy_eV": {"r2SCAN": 0.002}, "r2SCAN": {"without_the_guest": {"neighbours_ang": "3 Ga at 1.946, 1 Ga at 1.953", "bader_charge_e": -1.67}, "neighbours_ang": "3 Ga at 2.215, 1 Ga at 2.223", "move_off_the_site_ang": 0.04, "bader_charge_e": -0.82, "gap_on_a_mesh_that_misses_the_band_edges_eV": 1.9}}, {"height_ang": 12.03, "role": "the reference", "stands_at_eV": 0.0, "r2SCAN": {"without_the_guest": {"neighbours_ang": "3 Ga at 1.946, 1 Ga at 1.953", "bader_charge_e": -1.67}, "neighbours_ang": "3 Ga at 2.215, 1 Ga at 2.223", "move_off_the_site_ang": 0.04, "bader_charge_e": -0.82, "gap_on_a_mesh_that_misses_the_band_edges_eV": 1.9}}], "clean_fault_r2SCAN": {"energy_mJ_per_m2": 1021, "expansion_along_the_normal_ang": 0.185, "volume_for_each_site_ang3": 11.47}, "perfect_crystal_r2SCAN": {"space_group": "P6_3mc (186)", "unstrained_cell_to_which_the_indices_refer": {"a_ang": 3.184, "b_ang": 3.184, "c_ang": 5.184, "alpha": 90.0, "beta": 90.0, "gamma": 120.0}, "bulk_modulus_at_fixed_shape_and_sites_GPa": 197, "unstrained_gap_eV": 2.37}, "structures_r2SCAN": {"about": "The atoms are those nearest the guest, in Å from it, with z along the fault's normal.", "cell_ang": [[10.369, 0.0, 0.0], [0.0, 11.029, 0.0], [-2.592, 0.0, 24.063]], "at_a_height_of_-0.92_ang": ["Ge 0.000 0.000 0.000", "Ga -0.771 0.322 -2.071", "Ga -0.792 -0.855 1.905", "Ga 2.161 -0.676 -0.241", "Ga -0.653 -2.432 -0.263", "Ga -0.638 2.787 -0.270", "N -0.018 2.152 -2.012", "N -0.015 -2.694 1.636", "N 2.704 -0.758 1.683", "Ga -3.196 -0.717 -0.249", "N 2.682 0.202 -1.904", "N -2.722 -0.781 1.699", "N -2.710 0.200 -1.910", "N -0.018 2.899 1.623", "Ga 1.914 1.989 -1.851", "N -0.018 0.146 3.342", "N -0.026 -0.710 -3.524", "Ga 1.927 -2.583 1.593"], "at_the_reference": ["Ge 0.000 0.000 0.000", "Ga -0.751 1.034 1.809", "Ga -0.751 1.034 -1.809", "Ga -0.749 -2.085 0.000", "Ga 2.223 -0.002 0.000", "Ga -3.162 -0.002 0.000", "N 2.694 0.950 -1.656", "N 2.694 0.950 1.657", "N 2.694 -1.910 0.000", "N -0.024 2.849 1.675", "N -0.024 2.849 -1.675", "N -0.024 -2.866 1.648", "N -0.024 -2.866 -1.648", "N -0.024 0.013 3.319", "N -0.024 0.013 -3.319", "N -2.708 0.955 1.667", "N -2.708 0.955 -1.668", "N -2.706 -1.922 0.000"]}, "run_times": ["r²SCAN relaxation of the perfect crystal, in the DFT code (4 atoms): 12 s on 8 vCPUs (AMD EPYC).", "a search of a boundary's structures on the learned potential PET-MAD (60 atoms): 46 s on 16 vCPUs (AMD EPYC).", "r²SCAN relaxation of a fault, with single points of it and of the perfect crystal, in the DFT code (60 atoms): 368 s on 16 vCPUs (AMD EPYC).", "a search of a guest's sites and forms on the learned potential PET-MAD (240 atoms): 242 s on 16 vCPUs (AMD EPYC).", "r²SCAN runs of the wide cell without a guest, in the DFT code, 2 runs (240 atoms): 15 to 142 s each on 16 vCPUs (AMD EPYC).", "r²SCAN relaxation and single point of a guest at one site, in the DFT code, 12 runs (240 atoms): 325 to 396 s each on 16 vCPUs (AMD EPYC).", "HSE06 single points on r²SCAN's structures, in the DFT code (240 atoms): 2,679 s on 32 vCPUs (Intel Xeon).", "PBEsol search for the perfect crystal's volume, in the DFT code (4 atoms): 4 s on 8 vCPUs (AMD EPYC).", "PBEsol single points on r²SCAN's structures, in the DFT code, 3 runs (240 atoms): 273 to 466 s each on 16 vCPUs (AMD EPYC 9755, Intel Xeon 6975P-C)."]}